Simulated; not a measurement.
{"material": "Pm-3m LaMg(111) on I-42m Zr₃GeO₈(101)", "family": "metals on semiconductors and insulators", "design": {"substrate": "Zr3GeO8", "film": "LaMg", "fit": 1}, "method": "One abrupt interface between two stoichiometric slabs in vacuum, at 0 K, with the film strained to the substrate. Indices are on the axes of each space group's standard setting. Each crystal was relaxed beforehand in r²SCAN+rVV10 in VASP. The learned potential PET-MAD ranked its faces and endings, and with D3 chose the arrangement, and but for magnetic metals and some other magnets set the film's thinning and inner displacements and each slab's far face, which DFT holds as they are. r²SCAN+rVV10 in our DFT code (PAW, 480 eV, dipole correction) relaxed up to 6 Å on each side of the interface, and the same atoms of each slab alone, for up to three pairs of endings. The values are those of the pair with the highest work of separation less the cost of its two cuts, which is the potential's less what the bare slabs gain in DFT. Band edges are those of the unstrained bulk crystals in HSE06, plus any spin–orbit shift from r²SCAN in VASP, lined up by the atoms' potentials in each slab's middle, and followed to the interface along any field there.", "check_against_measurements": {"summary": "The barriers were compared with published measurements on 249 pairs, whatever face was measured and with a pair's two barriers related by its measured gap, and were 0.45 eV off for electrons and 0.53 for holes (root mean square), with the largest misses on wide gaps. Their differences between two substrates under one metal beat predicting none, though for electrons only narrowly without the gaps of over 5 eV, but those between two metals on one substrate didn't: they were 0.44 eV off against 0.38, though 70% of those measured at 0.2 eV or more had the right sign. The works were compared with those of 62 pairs, mostly from liquid drops on ceramics or glass and then raised by 28% (the median by which the solid metals' calculated surface energies exceed their liquids' measured surface tensions), and were 0.76 J/m² too high on average, most of all on nitrides, SiC and diamond, and their differences were worse than predicting none (1.04 against 0.54 J/m²). The dipole is unchecked. Where two metals' barriers were calculated to differ by 0.65 eV or more, the measured difference was typically a third of that, so a ranking of metals is the calculation's, and may not hold in real contacts. The 25 electron barriers that were calculated at 0.6 eV or less, with 1.5 eV or more for holes, were 0.5 eV too low on average. About a fifth of the library was added after this comparison: most of its magnets, ordered alloys and semimetals, every crystal of over 24 atoms, and those with Pr, Nd or a noble gas. Eleven electron barriers with those metals, seven of them Cr's, were then 0.77 eV off, or 0.43 without Cr on BN, which was 2.2 eV too low. Three more were stopped unfinished.", "properties": {"electron barrier": {"bar": "missed, with an error in a change of substrate of 0.63 eV, against a bar of 0.40 and 1.31 for predicting no change", "least_change_taken_as_resolved": "0.65 eV"}, "hole barrier": {"bar": "missed, with an error in a change of substrate of 0.80 eV, against a bar of 0.40 and 1.71 for predicting no change", "least_change_taken_as_resolved": "0.8 eV"}}, "failed": {"a barrier's change between two metals on one substrate": "an error of 0.44 eV, against a bar of 0.40 and 0.38 for predicting no change", "work of separation": "an error in a change of 1.04 J/m², against a bar of 0.45 and 0.54 for predicting no change"}}, "warnings": ["Nothing tests whether the two crystals would react, or whether this interface could be grown. Other faces, endings or oxygen contents can give very different values."], "caution": "Some of these results are doubtful; see the notes after them.", "substrate": {"formula": "Zr3GeO8", "space_group": "I-42m", "lattice_lengths_A": [5.009, 5.009, 10.454], "face": "(101)", "cells_in_the_ending": 1, "outer_planes_before_relaxing": "ZrO, O₂ at 0.8 Å, Ge at 1.4 Å, O₂ at 2.0 Å", "hse06_gap_eV": 5.72, "r2scan_rvv10_gap_without_spin_orbit_coupling_eV": 4.58, "spin_orbit_coupling_included": true, "bare_ionisation_energy_eV": 7.28, "bare_electron_affinity_eV": 1.57}, "film": {"formula": "LaMg", "space_group": "Pm-3m", "lattice_lengths_A": [3.963, 3.963, 3.963], "face": "(111)", "cells_in_the_ending": 1, "outer_planes_before_relaxing": "La, Mg at 1.1 Å, La at 2.3 Å", "note": "The lattice lengths are the unstrained crystal's, and the bare levels the strained film's.", "bare_work_function_eV": 2.6}, "fit": "4 cells of LaMg(111) on 4 of Zr₃GeO₈(101), with [1-21] along [010], in 116.1 Å² and 240 atoms; the film is strained by +3.4% and +3.2% in the plane and −1.1% along its normal", "values": {"electron_barrier_eV": 0.91, "hole_barrier_eV": 4.81, "work_of_separation_J_per_m2": 2.06, "shortest_distance_across_A": 2.14, "interface_dipole_eV": 0.13}, "standard_errors": {"work_of_separation_J_per_m2": 0.03, "electron_barrier_eV": 0.01, "hole_barrier_eV": 0.01, "interface_dipole_eV": 0.33, "shortest_distance_across_A": 0.07}, "definitions": {"electron_barrier_eV": "The substrate's conduction edge less the Fermi level.", "hole_barrier_eV": "The Fermi level less the substrate's valence edge.", "work_of_separation_J_per_m2": "The energy to part the interface into two relaxed slabs, with the film still strained.", "shortest_distance_across_A": "The shortest distance between an atom of the substrate and one of the film.", "interface_dipole_eV": "How far joining raises the film's levels against the substrate's, from where a common vacuum level puts them.", "standard_errors": "Rough allowances for tied endings, a field in a slab, charge in r²SCAN's bands or a semimetal's gap on the k-mesh. They aren't statistical, and leave out the method's own error."}, "search": ["the learned potential PET-MAD, with D3's dispersion, relaxed 96 placings of 6 pairs of endings, and has a work of separation of 2.31 J/m² for this one", "Zr₃GeO₈ ends, before relaxing and in one cell of its face, in ZrO, O₂ at 0.8 Å, Ge at 1.4 Å, O₂ at 2.0 Å", "LaMg ends, before relaxing and in one cell of its face, in La, Mg at 1.1 Å, La at 2.3 Å"], "other_endings": ["in the same DFT with LaMg ending in Mg, La at 1.1 Å, Mg at 2.3 Å, which ranks 0.07 J/m² behind: electron barrier 0.92 eV, hole barrier 4.79 eV, dipole +0.79 eV and work of separation 1.99 J/m² (its joined cell's furthest atom, of Mg, moved 3.09 Å; less sure, for a rearranged joined cell and a slab that may have changed form)", "in the same DFT with Zr₃GeO₈ ending in ZrO, O at 0.3 Å, ZrO at 1.2 Å, O₂ at 1.8 Å and LaMg ending in Mg, La at 1.1 Å, Mg at 2.3 Å, which ranks 0.33 J/m² behind: electron barrier 1.11 eV, hole barrier 4.61 eV, dipole +0.44 eV and work of separation 1.75 J/m² (its joined cell's furthest atom, of Mg, moved 2.69 Å; less sure, for a rearranged joined cell and a slab that may have changed form)", "another pair of endings ties with the first, in this ranking or in the potential's alone, so its values could have come first"], "bonding": "shortest distance across 2.14 Å (Mg–O, the film's atom first); contacts within 1.17 times their covalent radii and 0.7 Å of both atoms' shortest: Mg–O 1.7 per nm² at 2.14–2.25 Å, La–O 12.1 per nm² at 2.35–2.66 Å, Mg–Zr 1.7 per nm² at 3.07–3.12 Å, La–Zr 0.9 per nm² at 3.80 Å", "structure": {"cell_A": [[-10.018, 0.0, 0.0], [0.0, -11.592, 0.0], [0.0, 0.0, 44.8]], "symbols": "O Zr O O Zr O O Ge O O Zr O O Zr O O Zr O O Ge O O Zr O O Zr O O Zr O O Ge O O Zr O O Zr O O Zr O O Ge O O Zr O O Zr O O Zr O O Ge O O Zr O O Zr O O Zr O O Ge O O Zr O O Zr O O Zr O O Ge O O Zr O O Zr O O Zr O O Ge O O Zr O O Zr O O Zr O O Ge O O Zr O O Zr O O Zr O O Ge O O Zr O O Zr O O Zr O O Ge O O Zr O O Zr O O Zr O O Ge O O Zr O O Zr O O Zr O O Ge O O Zr O O Zr O O Zr O O Ge O O Zr O O Zr O O Zr O O Ge O O Zr O O Zr O O Zr O O Ge O O Zr O Mg La Mg La Mg La Mg La Mg La Mg La Mg La Mg La Mg La Mg La Mg La Mg La Mg La Mg La Mg La Mg La Mg La Mg La Mg La Mg La Mg La Mg La Mg La Mg La", "substrate_atoms": 192, "positions_from_the_learned_potential_A": [[-6.05, -4.27, 7.1], [-2.21, -2.79, 7.76], [-1.56, -0.95, 7.43], [-3.82, -1.39, 8.43], [-5.05, -5.34, 8.46], [-3.44, -4.04, 8.93], [-6.08, -2.95, 9.39], [-4.91, -1.66, 9.79], [-1.03, -0.43, 10.34], [-5.99, -5.41, 10.36], [-2.52, -4.15, 10.87], [-3.89, -2.19, 11.12], [-1.54, -2.63, 11.9], [-2.49, -0.69, 12.02], [-4.03, -4.57, 12.17], [-6.44, -5.03, 12.9], [-5.01, -3.05, 13.14], [-3.49, -1.77, 13.62], [-1.07, -0.92, 13.71], [-2.5, -5.41, 14.27], [-3.57, -4.1, 14.83], [-5.99, -3.26, 14.92], [-2.5, -1.97, 15.4], [-6.44, -5.79, 15.64], [-1.52, -0.46, 16.36], [-5.01, -4.33, 16.53], [-4.02, -2.4, 16.7], [-1.44, -2.86, 17.42], [-5.01, -0.89, 17.66], [-5.99, -5.4, 18.13], [-3.57, -4.55, 18.23], [-2.5, -3.25, 18.79], [-3.54, -1.93, 19.39], [-0.96, -1.07, 19.51], [-5.0, -5.6, 19.86], [-6.44, -3.66, 20.16], [-4.03, -4.07, 20.94], [-5.0, -2.15, 21.07], [-3.93, -0.27, 21.29], [-1.31, -0.72, 22.05], [-2.48, -4.58, 22.12], [-6.06, -3.22, 22.62], [-3.69, -2.33, 22.96], [-2.36, -1.2, 23.37], [-5.78, -5.54, 23.97], [-3.24, -4.69, 24.03], [-4.92, -3.63, 24.3], [-1.4, -1.8, 24.78], [-3.54, -10.07, 7.1], [-9.73, -8.58, 7.76], [-9.07, -6.75, 7.43], [-1.32, -7.18, 8.43], [-2.55, -11.13, 8.46], [-0.93, -9.84, 8.93], [-3.57, -8.75, 9.39], [-2.4, -7.45, 9.79], [-8.54, -6.23, 10.34], [-3.48, -11.21, 10.36], [-0.01, -9.95, 10.87], [-1.39, -7.99, 11.12], [-9.05, -8.43, 11.9], [-10.0, -6.49, 12.02], [-1.52, -10.36, 12.17], [-3.94, -10.82, 12.9], [-2.5, -8.85, 13.14], [-0.99, -7.57, 13.62], [-8.58, -6.72, 13.71], [-10.02, -11.21, 14.27], [-1.07, -9.9, 14.83], [-3.49, -9.05, 14.92], [0.0, -7.77, 15.4], [-3.94, -11.59, 15.64], [-9.03, -6.25, 16.36], [-2.5, -10.12, 16.53], [-1.52, -8.2, 16.7], [-8.95, -8.66, 17.42], [-2.5, -6.69, 17.66], [-3.49, -11.2, 18.13], [-1.07, -10.35, 18.23], [0.0, -9.04, 18.79], [-1.03, -7.72, 19.4], [-8.47, -6.87, 19.51], [-2.52, -11.39, 19.87], [-3.93, -9.46, 20.15], [-1.51, -9.88, 20.93], [-2.49, -7.96, 21.05], [-1.41, -6.07, 21.3], [-8.81, -6.48, 22.08], [-9.98, -10.39, 22.12], [-3.53, -9.05, 22.59], [-1.18, -8.08, 22.96], [-9.88, -6.97, 23.39], [-3.25, -11.36, 23.98], [-0.73, -10.44, 24.02], [-2.42, -9.37, 24.31], [-8.86, -7.59, 24.73], [-1.04, -4.27, 7.1], [-7.22, -2.79, 7.76], [-6.57, -0.95, 7.43], [-8.83, -1.39, 8.43], [-0.04, -5.34, 8.46], [-8.45, -4.04, 8.93], [-1.07, -2.95, 9.39], [-9.92, -1.66, 9.79], [-6.04, -0.43, 10.34], [-0.98, -5.41, 10.36], [-7.52, -4.15, 10.87], [-8.9, -2.19, 11.12], [-6.55, -2.63, 11.9], [-7.5, -0.69, 12.02], [-9.03, -4.57, 12.17], [-1.44, -5.03, 12.9], [0.0, -3.05, 13.14], [-8.5, -1.77, 13.62], [-6.08, -0.92, 13.71], [-7.51, -5.41, 14.27], [-8.58, -4.1, 14.83], [-0.99, -3.26, 14.92], [-7.51, -1.97, 15.4], [-1.44, -5.79, 15.64], [-6.53, -0.46, 16.36], [0.0, -4.33, 16.53], [-9.03, -2.4, 16.7], [-6.44, -2.86, 17.42], [0.0, -0.89, 17.66], [-0.99, -5.4, 18.13], [-8.58, -4.55, 18.23], [-7.51, -3.25, 18.79], [-8.55, -1.93, 19.38], [-5.96, -1.07, 19.52], [-0.0, -5.59, 19.86], [-1.43, -3.66, 20.16], [-9.03, -4.08, 20.93], [-10.0, -2.16, 21.05], [-8.92, -0.28, 21.27], [-6.29, -0.69, 22.15], [-7.48, -4.58, 22.12], [-1.04, -3.25, 22.63], [-8.72, -2.27, 22.96], [-7.37, -1.2, 23.46], [-0.68, -5.54, 24.11], [-8.23, -4.54, 24.05], [-9.94, -3.52, 24.34], [-6.37, -1.82, 24.83], [-8.55, -10.07, 7.1], [-4.72, -8.58, 7.76], [-4.06, -6.75, 7.43], [-6.33, -7.18, 8.43], [-7.56, -11.13, 8.46], [-5.94, -9.84, 8.93], [-8.58, -8.75, 9.39], [-7.41, -7.45, 9.79], [-3.53, -6.23, 10.34], [-8.49, -11.21, 10.36], [-5.02, -9.95, 10.87], [-6.4, -7.99, 11.12], [-4.05, -8.43, 11.9], [-4.99, -6.49, 12.02], [-6.53, -10.36, 12.17], [-8.95, -10.82, 12.9], [-7.51, -8.85, 13.14], [-5.99, -7.57, 13.62], [-3.57, -6.72, 13.71], [-5.01, -11.21, 14.27], [-6.08, -9.9, 14.83], [-8.5, -9.05, 14.92], [-5.01, -7.77, 15.4], [-8.95, -11.59, 15.64], [-4.02, -6.25, 16.36], [-7.51, -10.12, 16.53], [-6.53, -8.2, 16.7], [-3.94, -8.66, 17.42], [-7.51, -6.69, 17.66], [-8.5, -11.2, 18.13], [-6.08, -10.35, 18.23], [-5.01, -9.04, 18.79], [-6.04, -7.73, 19.39], [-3.45, -6.87, 19.5], [-7.51, -11.38, 19.86], [-8.93, -9.46, 20.14], [-6.52, -9.89, 20.95], [-7.49, -7.96, 21.05], [-6.43, -6.07, 21.26], [-3.84, -6.49, 21.99], [-4.99, -10.38, 22.17], [-8.57, -9.03, 22.59], [-6.18, -8.11, 22.92], [-4.87, -6.96, 23.35], [-8.25, -11.32, 24.01], [-5.7, -10.34, 24.15], [-7.46, -9.37, 24.29], [-3.76, -7.52, 24.67], [-2.75, -10.42, 37.7], [-1.08, -1.72, 36.77], [-9.43, -10.42, 35.94], [-2.75, -10.41, 34.58], [-1.08, -1.72, 33.46], [-9.43, -10.41, 32.39], [-2.75, -10.41, 31.26], [-1.04, -1.77, 29.97], [-9.38, -10.59, 29.16], [-2.49, -9.79, 28.09], [-2.16, -2.58, 26.69], [-9.95, -0.11, 25.82], [-2.75, -4.62, 37.7], [-1.08, -7.52, 36.77], [-9.43, -4.62, 35.94], [-2.75, -4.62, 34.58], [-1.08, -7.51, 33.46], [-9.43, -4.62, 32.39], [-2.75, -4.62, 31.26], [-0.76, -7.54, 29.97], [-9.79, -4.68, 28.18], [-2.31, -5.97, 25.86], [-9.74, -8.29, 26.58], [-7.49, -5.81, 25.8], [-7.76, -1.73, 37.7], [-6.09, -4.62, 36.77], [-4.42, -1.72, 35.94], [-7.76, -1.72, 34.58], [-6.09, -4.62, 33.46], [-4.42, -1.72, 32.39], [-7.76, -1.72, 31.26], [-6.54, -4.53, 30.11], [-4.36, -1.67, 29.0], [-7.56, -2.23, 27.17], [-4.79, -4.23, 27.38], [-4.76, -0.24, 25.79], [-7.76, -7.52, 37.7], [-6.09, -10.42, 36.77], [-4.42, -7.52, 35.94], [-7.76, -7.51, 34.58], [-6.09, -10.41, 33.46], [-4.42, -7.51, 32.39], [-7.76, -7.51, 31.26], [-5.94, -10.42, 30.11], [-3.79, -6.61, 29.15], [-6.97, -7.06, 28.41], [-7.39, -10.2, 27.26], [-4.83, -8.44, 26.7]], "relaxed_positions_A": [[-6.05, -4.27, 7.1], [-2.21, -2.79, 7.76], [-1.56, -0.95, 7.43], [-3.82, -1.39, 8.43], [-5.05, -5.34, 8.46], [-3.44, -4.04, 8.93], [-6.08, -2.95, 9.39], [-4.91, -1.66, 9.79], [-1.03, -0.43, 10.34], [-5.99, -5.41, 10.36], [-2.52, -4.15, 10.87], [-3.89, -2.19, 11.12], [-1.54, -2.63, 11.9], [-2.49, -0.69, 12.02], [-4.03, -4.57, 12.17], [-6.44, -5.03, 12.9], [-5.01, -3.05, 13.14], [-3.49, -1.77, 13.62], [-1.07, -0.92, 13.71], [-2.5, -5.41, 14.27], [-3.57, -4.1, 14.83], [-5.99, -3.26, 14.92], [-2.5, -1.97, 15.4], [-6.44, -5.79, 15.64], [-1.52, -0.46, 16.36], [-5.01, -4.33, 16.53], [-4.02, -2.4, 16.7], [-1.44, -2.86, 17.42], [-5.01, -0.89, 17.66], [-5.99, -5.4, 18.13], [-3.57, -4.55, 18.23], [-2.5, -3.25, 18.79], [-3.57, -1.95, 19.35], [-0.99, -1.07, 19.44], [-5.0, -5.59, 19.91], [-6.42, -3.64, 20.12], [-4.01, -4.08, 20.91], [-5.02, -2.15, 21.07], [-4.0, -0.25, 21.23], [-1.4, -0.72, 21.97], [-2.52, -4.57, 22.2], [-6.05, -3.24, 22.59], [-3.66, -2.35, 22.87], [-2.43, -1.16, 23.35], [-5.91, -5.55, 23.89], [-3.35, -4.73, 24.04], [-4.98, -3.57, 24.33], [-1.45, -1.76, 24.71], [-3.54, -10.07, 7.1], [-9.73, -8.58, 7.76], [-9.07, -6.75, 7.43], [-1.32, -7.18, 8.43], [-2.55, -11.13, 8.46], [-0.93, -9.84, 8.93], [-3.57, -8.75, 9.39], [-2.4, -7.45, 9.79], [-8.54, -6.23, 10.34], [-3.48, -11.21, 10.36], [-0.01, -9.95, 10.87], [-1.39, -7.99, 11.12], [-9.05, -8.43, 11.9], [-10.0, -6.49, 12.02], [-1.52, -10.36, 12.17], [-3.94, -10.82, 12.9], [-2.5, -8.85, 13.14], [-0.99, -7.57, 13.62], [-8.58, -6.72, 13.71], [-10.02, -11.21, 14.27], [-1.07, -9.9, 14.83], [-3.49, -9.05, 14.92], [0.0, -7.77, 15.4], [-3.94, -11.59, 15.64], [-9.03, -6.25, 16.36], [-2.5, -10.12, 16.53], [-1.52, -8.2, 16.7], [-8.95, -8.66, 17.42], [-2.5, -6.69, 17.66], [-3.49, -11.2, 18.13], [-1.07, -10.35, 18.23], [0.0, -9.04, 18.79], [-1.06, -7.74, 19.36], [-8.5, -6.87, 19.46], [-2.52, -11.37, 19.92], [-3.9, -9.44, 20.1], [-1.5, -9.88, 20.92], [-2.51, -7.96, 21.06], [-1.48, -6.05, 21.25], [-8.9, -6.48, 22.01], [-9.99, -10.38, 22.18], [-3.55, -9.05, 22.57], [-1.17, -8.09, 22.91], [-9.95, -6.92, 23.39], [-3.39, -11.36, 23.88], [-0.86, -10.51, 24.0], [-2.47, -9.37, 24.31], [-8.92, -7.5, 24.71], [-1.04, -4.27, 7.1], [-7.22, -2.79, 7.76], [-6.57, -0.95, 7.43], [-8.83, -1.39, 8.43], [-0.04, -5.34, 8.46], [-8.45, -4.04, 8.93], [-1.07, -2.95, 9.39], [-9.92, -1.66, 9.79], [-6.04, -0.43, 10.34], [-0.98, -5.41, 10.36], [-7.52, -4.15, 10.87], [-8.9, -2.19, 11.12], [-6.55, -2.63, 11.9], [-7.5, -0.69, 12.02], [-9.03, -4.57, 12.17], [-1.44, -5.03, 12.9], [0.0, -3.05, 13.14], [-8.5, -1.77, 13.62], [-6.08, -0.92, 13.71], [-7.51, -5.41, 14.27], [-8.58, -4.1, 14.83], [-0.99, -3.26, 14.92], [-7.51, -1.97, 15.4], [-1.44, -5.79, 15.64], [-6.53, -0.46, 16.36], [0.0, -4.33, 16.53], [-9.03, -2.4, 16.7], [-6.44, -2.86, 17.42], [0.0, -0.89, 17.66], [-0.99, -5.4, 18.13], [-8.58, -4.55, 18.23], [-7.51, -3.25, 18.79], [-8.58, -1.95, 19.33], [-5.99, -1.07, 19.46], [-0.01, -5.58, 19.92], [-1.4, -3.65, 20.11], [-9.02, -4.08, 20.9], [-10.03, -2.17, 21.02], [-9.0, -0.26, 21.2], [-6.39, -0.7, 22.06], [-7.5, -4.57, 22.17], [-1.05, -3.24, 22.58], [-8.68, -2.31, 22.83], [-7.46, -1.15, 23.42], [-0.84, -5.51, 24.0], [-8.33, -4.58, 24.04], [-9.96, -3.44, 24.3], [-6.43, -1.75, 24.74], [-8.55, -10.07, 7.1], [-4.72, -8.58, 7.76], [-4.06, -6.75, 7.43], [-6.33, -7.18, 8.43], [-7.56, -11.13, 8.46], [-5.94, -9.84, 8.93], [-8.58, -8.75, 9.39], [-7.41, -7.45, 9.79], [-3.53, -6.23, 10.34], [-8.49, -11.21, 10.36], [-5.02, -9.95, 10.87], [-6.4, -7.99, 11.12], [-4.05, -8.43, 11.9], [-4.99, -6.49, 12.02], [-6.53, -10.36, 12.17], [-8.95, -10.82, 12.9], [-7.51, -8.85, 13.14], [-5.99, -7.57, 13.62], [-3.57, -6.72, 13.71], [-5.01, -11.21, 14.27], [-6.08, -9.9, 14.83], [-8.5, -9.05, 14.92], [-5.01, -7.77, 15.4], [-8.95, -11.59, 15.64], [-4.02, -6.25, 16.36], [-7.51, -10.12, 16.53], [-6.53, -8.2, 16.7], [-3.94, -8.66, 17.42], [-7.51, -6.69, 17.66], [-8.5, -11.2, 18.13], [-6.08, -10.35, 18.23], [-5.01, -9.04, 18.79], [-6.07, -7.74, 19.35], [-3.48, -6.87, 19.45], [-7.51, -11.37, 19.91], [-8.91, -9.44, 20.11], [-6.51, -9.88, 20.92], [-7.52, -7.95, 21.06], [-6.5, -6.05, 21.21], [-3.91, -6.51, 21.97], [-5.03, -10.38, 22.23], [-8.58, -9.01, 22.58], [-6.16, -8.12, 22.86], [-4.94, -6.93, 23.36], [-8.4, -11.3, 23.86], [-5.8, -10.38, 24.12], [-7.51, -9.32, 24.33], [-3.86, -7.51, 24.65], [-2.79, -10.24, 37.86], [-1.12, -1.55, 36.93], [-9.47, -10.24, 36.1], [-2.79, -10.24, 34.74], [-1.12, -1.54, 33.63], [-9.47, -10.23, 32.55], [-2.79, -10.23, 31.42], [-1.12, -1.56, 30.07], [-9.34, -10.46, 29.3], [-2.41, -9.87, 28.07], [-2.22, -2.48, 26.69], [-9.95, -0.15, 25.83], [-2.79, -4.45, 37.86], [-1.12, -7.34, 36.93], [-9.47, -4.44, 36.1], [-2.79, -4.44, 34.74], [-1.12, -7.34, 33.63], [-9.47, -4.44, 32.55], [-2.79, -4.44, 31.42], [-0.79, -7.45, 30.09], [-9.86, -4.59, 28.38], [-2.35, -5.95, 25.89], [-9.75, -8.27, 26.53], [-7.44, -5.77, 25.85], [-7.8, -1.55, 37.86], [-6.13, -4.45, 36.93], [-4.46, -1.54, 36.1], [-7.8, -1.54, 34.74], [-6.13, -4.44, 33.63], [-4.46, -1.54, 32.55], [-7.8, -1.54, 31.42], [-6.57, -4.34, 30.27], [-4.46, -1.56, 29.12], [-7.62, -2.29, 27.05], [-4.8, -4.07, 27.41], [-4.81, -0.26, 25.83], [-7.8, -7.34, 37.86], [-6.13, -10.24, 36.93], [-4.46, -7.34, 36.1], [-7.8, -7.34, 34.74], [-6.13, -10.24, 33.63], [-4.46, -7.34, 32.55], [-7.8, -7.34, 31.42], [-6.0, -10.34, 30.25], [-3.84, -6.42, 29.28], [-7.06, -7.04, 28.49], [-7.44, -10.18, 27.27], [-4.77, -8.48, 26.76]], "largest_force_eV_per_A": 0.058}, "notes_on_the_results": {"known_limit": "The crystals have begun to react or mix, which the values include, where atoms have lost at least half of their shortest bonds to their own crystal and are bonded to the other: 1 La of LaMg (from Mg to O). Against measurements of liquid metals on crystals with a gap, this method's works of separation did worse than predicting no change. They are those of ideal, clean faces, and can be many times the measured ones, above all on diamond, SiC and nitrides. Our DFT code often warns that a k-mesh, which is shifted off Γ, lacks the crystal's symmetry. For 107 bulk crystals with that warning, the HSE06 gaps were within 0.1 eV of VASP's. Its effect on the slabs is untested.", "warnings": ["The joined cell has rearranged, moving an atom of La in LaMg by 2.7 Å, and another search could end elsewhere.", "In the joined cell, through much of the slab of LaMg, some distances between neighbours have changed by about 0.6 Å beyond any strain, so it may no longer have the structure that is named."]}, "run_times": ["structure search with the learned potential PET-MAD and D3 (240 atoms): 1,163 s on 16 vCPUs (AMD EPYC).", "r²SCAN+rVV10 potentials and edges of a bulk crystal in our DFT code (12 atoms): 9 s on 16 vCPUs (Intel Xeon).", "HSE06 band edges of a bulk crystal in our DFT code (12 atoms): 13 s on 16 vCPUs (AMD EPYC).", "r²SCAN+rVV10 relaxation of a slab in our DFT code, 7 runs (48 to 240 atoms): 50 to 1,512 s each on 16 vCPUs (AMD EPYC, Intel Xeon).", "r²SCAN+rVV10 single point of a slab in our DFT code, 5 runs (192 to 240 atoms): 80 to 474 s each on 60 vCPUs (AMD EPYC, Intel Xeon).", "r²SCAN+rVV10 single point of a slab in our DFT code, 2 runs (48 atoms): 54 to 132 s each on 16 vCPUs (Intel Xeon)."]}